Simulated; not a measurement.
{"series": "On the (111) face of a bixbyite oxide, a metal atom takes 3 Cl and then 1 THF", "what_changes": "the compound", "about": "These values are gathered from the members' own records, and the series may have further members that aren't given here. A pair of members is compared in the methods that have both. The methods disagree on it if two put it in opposite orders, each by more than any stated margin, and it's otherwise too close to tell if one is within that margin. Signs are counted likewise. A percentage is null where the mean size is within the margin. Agreement between methods doesn't show that they're right.", "quantities": [{"quantity": "the energy to take up the last ligand, in eV", "methods_and_checks": ["A model of a step in thermal atomic layer etching. Materials and reagents are varied systematically, so this pair needn't be a known or workable etch. Each value is the energy of its equation's right side less the left, so a large positive one is a very unfavourable step. What isn't in square brackets is a gas. Each gas is the one written molecule, though some would condense or form dimers, as those of Al and Ga do strongly. Plane-wave PAW DFT, with no zero-point terms. Learned potentials proposed the structures, r²SCAN+rVV10 converged them, and any other method is a single point on those. RPBE has no dispersion term, so can put a state that dispersion binds, as it does a large adsorbed molecule, far too high. This sort of step hasn't been checked against measurements on surfaces. With two or more ligands on the atom, one search alone can miss a far lower form. "], "members": [{"member": "In₂O₃", "note": "[In with 3 Cl, 3 H] + THF → [In with 3 Cl and 1 THF, 3 H]. With 3 Cl, 3 of the surface's own O have changed site. That state's energy includes this, on which the methods can differ much. With 3 Cl, a ligand is mainly bonded to a neighbouring In atom. With 3 Cl and 1 THF, 1 Cl lies under the surface, and no way there was calculated. So that state's energy isn't that of binding on top. With 3 Cl and 1 THF, 2 of the surface's own O have changed site. That state's energy includes this, on which the methods can differ much. THF is tetrahydrofuran. By a learned potential, the surface with 3 Cl on its In atom and 3 H on its O atoms is metastable by about 1.0 eV.", "r²SCAN+rVV10": -0.91, "HSE06-D3(BJ)": -0.88, "rev-vdW-DF2": -0.84, "ωB97M-V": -1.06}, {"member": "Y₂O₃", "note": "[Y with 3 Cl, 3 H] + THF → [Y with 3 Cl and 1 THF, 3 H]. With 3 Cl, 3 of the surface's own O have changed site. That state's energy includes this, on which the methods can differ much. With 3 Cl and 1 THF, 1 Cl lies under the surface, and no way there was calculated. So that state's energy isn't that of binding on top. With 3 Cl and 1 THF, 2 of the surface's own O have changed site. That state's energy includes this, on which the methods can differ much. THF is tetrahydrofuran. By a learned potential, the surface with 3 Cl and 1 THF on its Y atom and 3 H on its O atoms is metastable by about 1.0 eV.", "r²SCAN+rVV10": -0.39, "HSE06-D3(BJ)": -0.35, "rev-vdW-DF2": -0.39, "RPBE": 0.01, "ωB97M-V": -0.57}]}, {"quantity": "the energy for the atom to leave with its ligands, in eV", "methods_and_checks": ["A model of a step in thermal atomic layer etching. Materials and reagents are varied systematically, so this pair needn't be a known or workable etch. Each value is the energy of its equation's right side less the left, so a large positive one is a very unfavourable step. What isn't in square brackets is a gas. Each gas is the one written molecule, though some would condense or form dimers, as those of Al and Ga do strongly. Plane-wave PAW DFT, with no zero-point terms. Learned potentials proposed the structures, r²SCAN+rVV10 converged them, and any other method is a single point on those. RPBE has no dispersion term, so can put a state that dispersion binds, as it does a large adsorbed molecule, far too high. This sort of step hasn't been checked against measurements on surfaces. With two or more ligands on the atom, one search alone can miss a far lower form. "], "members": [{"member": "In₂O₃", "note": "[In with 3 Cl and 1 THF, 3 H] → [vacancy, 3 H] + InCl₃(THF). With 3 Cl and 1 THF, 1 Cl lies under the surface, and no way there was calculated. So that state's energy isn't that of binding on top. With 3 Cl and 1 THF, 2 of the surface's own O have changed site. That state's energy includes this, on which the methods can differ much.", "r²SCAN+rVV10": 3.65, "HSE06-D3(BJ)": 3.53, "rev-vdW-DF2": 2.88, "RPBE": 0.8, "ωB97M-V": 3.81}, {"member": "Y₂O₃", "note": "[Y with 3 Cl and 1 THF, 3 H] → [vacancy, 3 H] + YCl₃(THF). With 3 Cl and 1 THF, 1 Cl lies under the surface, and no way there was calculated. So that state's energy isn't that of binding on top. With 3 Cl and 1 THF, 2 of the surface's own O have changed site. That state's energy includes this, on which the methods can differ much. By a learned potential, the surface with 3 Cl and 1 THF on its Y atom and 3 H on its O atoms is metastable by about 1.0 eV.", "r²SCAN+rVV10": 6.64, "HSE06-D3(BJ)": 6.75, "rev-vdW-DF2": 5.96, "RPBE": 3.76, "ωB97M-V": 7.06}], "agreement": {"margin": 0.03, "all methods but RPBE": {"on_each_member's_sign": {"agree": 2, "disagree": 0}, "on_each_pair's_order": {"agree": 1, "disagree": 0}}, "all methods": {"on_each_member's_sign": {"agree": 2, "disagree": 0}, "on_each_pair's_order": {"agree": 1, "disagree": 0}}, "HSE06-D3(BJ) against r²SCAN+rVV10": {"on_each_member's_sign": {"agree": 2, "disagree": 0}, "on_each_pair's_order": {"agree": 1, "disagree": 0}, "mean_difference": -0.005, "mean_absolute_difference_as_percent_of_the_mean_size": 2.2, "mean_absolute_difference_in_changes_between_members_as_percent_of_their_mean_size": 7.7}, "rev-vdW-DF2 against r²SCAN+rVV10": {"on_each_member's_sign": {"agree": 2, "disagree": 0}, "on_each_pair's_order": {"agree": 1, "disagree": 0}, "mean_difference": -0.725, "mean_absolute_difference_as_percent_of_the_mean_size": 14.1, "mean_absolute_difference_in_changes_between_members_as_percent_of_their_mean_size": 3.0}, "ωB97M-V against r²SCAN+rVV10": {"on_each_member's_sign": {"agree": 2, "disagree": 0}, "on_each_pair's_order": {"agree": 1, "disagree": 0}, "mean_difference": 0.29, "mean_absolute_difference_as_percent_of_the_mean_size": 5.6, "mean_absolute_difference_in_changes_between_members_as_percent_of_their_mean_size": 8.7}, "RPBE against r²SCAN+rVV10": {"on_each_member's_sign": {"agree": 2, "disagree": 0}, "on_each_pair's_order": {"agree": 1, "disagree": 0}, "mean_difference": -2.86, "mean_absolute_difference_as_percent_of_the_mean_size": 55.7, "mean_absolute_difference_in_changes_between_members_as_percent_of_their_mean_size": 1.0}}}, {"quantity": "the energy of the whole removal from this site, in eV", "methods_and_checks": ["A model of a step in thermal atomic layer etching. Materials and reagents are varied systematically, so this pair needn't be a known or workable etch. Each value is the energy of its equation's right side less the left, so a large positive one is a very unfavourable step. What isn't in square brackets is a gas. Each gas is the one written molecule, though some would condense or form dimers, as those of Al and Ga do strongly. Plane-wave PAW DFT, with no zero-point terms. Learned potentials proposed the structures, r²SCAN+rVV10 converged them, and any other method is a single point on those. RPBE has no dispersion term, so can put a state that dispersion binds, as it does a large adsorbed molecule, far too high. This sort of step hasn't been checked against measurements on surfaces. With two or more ligands on the atom, one search alone can miss a far lower form. "], "members": [{"member": "In₂O₃", "note": "[surface] + 3 HCl + THF → [vacancy, 3 H] + InCl₃(THF).", "r²SCAN+rVV10": -2.5, "HSE06-D3(BJ)": -2.54, "rev-vdW-DF2": -2.28, "RPBE": -2.12, "ωB97M-V": -2.52}, {"member": "Y₂O₃", "note": "[surface] + 3 HCl + THF → [vacancy, 3 H] + YCl₃(THF).", "r²SCAN+rVV10": -1.79, "HSE06-D3(BJ)": -1.73, "rev-vdW-DF2": -1.58, "RPBE": -1.82, "ωB97M-V": -1.67}], "agreement": {"margin": 0.03, "all methods but RPBE": {"on_each_member's_sign": {"agree": 2, "disagree": 0}, "on_each_pair's_order": {"agree": 1, "disagree": 0}}, "all methods": {"on_each_member's_sign": {"agree": 2, "disagree": 0}, "on_each_pair's_order": {"agree": 1, "disagree": 0}}, "HSE06-D3(BJ) against r²SCAN+rVV10": {"on_each_member's_sign": {"agree": 2, "disagree": 0}, "on_each_pair's_order": {"agree": 1, "disagree": 0}, "mean_difference": 0.01, "mean_absolute_difference_as_percent_of_the_mean_size": 2.3, "mean_absolute_difference_in_changes_between_members_as_percent_of_their_mean_size": 14.1}, "rev-vdW-DF2 against r²SCAN+rVV10": {"on_each_member's_sign": {"agree": 2, "disagree": 0}, "on_each_pair's_order": {"agree": 1, "disagree": 0}, "mean_difference": 0.215, "mean_absolute_difference_as_percent_of_the_mean_size": 10.0, "mean_absolute_difference_in_changes_between_members_as_percent_of_their_mean_size": 1.4}, "ωB97M-V against r²SCAN+rVV10": {"on_each_member's_sign": {"agree": 2, "disagree": 0}, "on_each_pair's_order": {"agree": 1, "disagree": 0}, "mean_difference": 0.05, "mean_absolute_difference_as_percent_of_the_mean_size": 3.3, "mean_absolute_difference_in_changes_between_members_as_percent_of_their_mean_size": 19.7}, "RPBE against r²SCAN+rVV10": {"on_each_member's_sign": {"agree": 2, "disagree": 0}, "on_each_pair's_order": {"agree": 1, "disagree": 0}, "mean_difference": 0.175, "mean_absolute_difference_as_percent_of_the_mean_size": 9.6, "mean_absolute_difference_in_changes_between_members_as_percent_of_their_mean_size": 57.7}}}, {"quantity": "the energy of the whole removal from the bulk crystal, in eV", "methods_and_checks": ["A model of a step in thermal atomic layer etching. Materials and reagents are varied systematically, so this pair needn't be a known or workable etch. Each value is the energy of its equation's right side less the left, so a large positive one is a very unfavourable step. What isn't in square brackets is a gas. Each gas is the one written molecule, though some would condense or form dimers, as those of Al and Ga do strongly. Plane-wave PAW DFT, with no zero-point terms. Learned potentials proposed the structures, r²SCAN+rVV10 converged them, and any other method is a single point on those. RPBE has no dispersion term, so can put a state that dispersion binds, as it does a large adsorbed molecule, far too high. This sort of step hasn't been checked against measurements on surfaces. With two or more ligands on the atom, one search alone can miss a far lower form. "], "members": [{"member": "In₂O₃", "note": "[In's share of the crystal] + 3 HCl + THF → InCl₃(THF) + 1.5 H₂O.", "r²SCAN+rVV10": -1.26, "HSE06-D3(BJ)": -1.4, "rev-vdW-DF2": -1.36, "RPBE": -1.81, "ωB97M-V": -1.34}, {"member": "Y₂O₃", "note": "[Y's share of the crystal] + 3 HCl + THF → YCl₃(THF) + 1.5 H₂O.", "r²SCAN+rVV10": -0.38, "HSE06-D3(BJ)": -0.33, "rev-vdW-DF2": -0.34, "RPBE": -0.94, "ωB97M-V": -0.29}], "agreement": {"margin": 0.03, "all methods but RPBE": {"on_each_member's_sign": {"agree": 2, "disagree": 0}, "on_each_pair's_order": {"agree": 1, "disagree": 0}}, "all methods": {"on_each_member's_sign": {"agree": 2, "disagree": 0}, "on_each_pair's_order": {"agree": 1, "disagree": 0}}, "HSE06-D3(BJ) against r²SCAN+rVV10": {"on_each_member's_sign": {"agree": 2, "disagree": 0}, "on_each_pair's_order": {"agree": 1, "disagree": 0}, "mean_difference": -0.045, "mean_absolute_difference_as_percent_of_the_mean_size": 11.6, "mean_absolute_difference_in_changes_between_members_as_percent_of_their_mean_size": 21.6}, "rev-vdW-DF2 against r²SCAN+rVV10": {"on_each_member's_sign": {"agree": 2, "disagree": 0}, "on_each_pair's_order": {"agree": 1, "disagree": 0}, "mean_difference": -0.03, "mean_absolute_difference_as_percent_of_the_mean_size": 8.5, "mean_absolute_difference_in_changes_between_members_as_percent_of_their_mean_size": 15.9}, "ωB97M-V against r²SCAN+rVV10": {"on_each_member's_sign": {"agree": 2, "disagree": 0}, "on_each_pair's_order": {"agree": 1, "disagree": 0}, "mean_difference": 0.005, "mean_absolute_difference_as_percent_of_the_mean_size": 10.4, "mean_absolute_difference_in_changes_between_members_as_percent_of_their_mean_size": 19.3}, "RPBE against r²SCAN+rVV10": {"on_each_member's_sign": {"agree": 2, "disagree": 0}, "on_each_pair's_order": {"agree": 1, "disagree": 0}, "mean_difference": -0.555, "mean_absolute_difference_as_percent_of_the_mean_size": 67.7, "mean_absolute_difference_in_changes_between_members_as_percent_of_their_mean_size": 1.1}}}]}